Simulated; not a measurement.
{"formula": "GeTaTe6", "space_group": "C2/m", "property": "orbital make-up of the electronic states", "method": {"name": "r²SCAN+rVV10, with Löwdin's projections of the states", "program": "our DFT code", "known_error": "In our tests on 61 crystals, our DFT code and VASP agreed within 0.05 eV on a centre and 1 point on a share nine times in ten, but another choice of orbitals often changes a share by 10 to 60% of itself, and typically moves a centre by 0.1 eV, or by 0.3 for an early metal's d and 0.7 for a metal's p."}, "notes": ["Our DFT code projects the states on free atoms' orbitals, made orthogonal by Löwdin's method, and our own script averages over energy, so counts and shares are approximate.", "A shell's centre is the mean energy of the middle 80% of its filled states, over all its element's atoms, and its marks are the means around their 10% and 90% points. Its count includes its share of the bonds, so a formally empty shell has one too.", "Energies are from the Fermi level, and states are counted down to −17 eV. A shell may have gaps between its marks, so its centre is a mean and needn't be a level. Weight in a distant band can pull a mark far out, and the centre too.", "Densities of states are of both spins, and are converged to about 5%, except beside narrow peaks and in dips. Those at the Fermi level are averaged over about 0.1 eV, so beside a steep edge they take in its tail.", "The rest of the states lies in shells that aren't named, such as most elements' outer s, or in no orbital, as between the atoms. Most metals' empty p shells aren't projected on, so their neighbours' counts and shares take in part of that weight.", "These states are calculated without spin–orbit coupling, which would split Ta 5d and Te 5p."], "structure": {"cell": {"a": 14.087, "b": 3.856, "c": 18.009, "beta": 107.08}, "sites": [["Ge", "4i", 0.2193, 0, 0.4083], ["Ta", "4i", 0.2259, 0, 0.2592], ["Te", "4i", 0.0749, 0, 0.1112], ["Te", "4i", 0.1326, 0, 0.651], ["Te", "4i", 0.1912, 0, 0.8226], ["Te", "4i", 0.3294, 0, 0.9799], ["Te", "4i", 0.3798, 0, 0.5408], ["Te", "4i", 0.4246, 0, 0.7414]], "relaxed_in": "r²SCAN+rVV10", "starting_structure": "a guess, made by putting other elements into another crystal's structure, and relaxing or resizing it with learned potentials"}, "values": {"filled_shells": {"Ge 4s": {"electrons_per_atom": 1.6, "centre_eV": -8.65, "lower_mark_eV": -13.0, "upper_mark_eV": -2.7}, "Ge 4p": {"electrons_per_atom": 2.4, "centre_eV": null, "lower_mark_eV": null, "upper_mark_eV": -2.0}, "Ta 5d": {"electrons_per_atom": 4.0, "centre_eV": -3.28, "lower_mark_eV": null, "upper_mark_eV": -1.5}, "Te 5s": {"electrons_per_atom": 1.9, "centre_eV": -11.67, "lower_mark_eV": -13.5, "upper_mark_eV": -6.9}, "Te 5p": {"electrons_per_atom": 4.1, "centre_eV": -3.43, "lower_mark_eV": -6.5, "upper_mark_eV": -1.2}}, "states_at_the_fermi_level_per_eV_per_atom": 0.41, "mean_states_per_eV_per_atom_in_ranges_from_the_fermi_level": {"−1.5 to 0 eV": 0.33, "−0.3 to 0 eV": 0.29, "0 to 0.3 eV": 0.39, "0 to 1.5 eV": 0.53}, "shares_at_the_fermi_level_percent": {"Te 5p": 70, "Ta 5d": 17, "Ge 4p": 4, "Ge 4s": 3, "Te 5s": 3, "the rest": 4}, "states_at_the_fermi_level_per_eV_per_atom_of_its_element": {"Ge 4s": 0.093, "Ge 4p": 0.12, "Ta 5d": 0.57, "Te 5s": 0.014, "Te 5p": 0.39}}, "ground_state": {"method": "r²SCAN+rVV10", "program": "our DFT code", "energy_above_hull_meV_per_atom": 16, "magnetic_order": "none"}, "notes_on_the_results": {"notes": ["Part of Ge 4p lies far down, among the s bands, which pull its lower mark down to −11.8 eV, and can pull its centre too, which comes out at −4.68 eV, so neither is given as a value.", "Part of Ta 5d lies far down, among the s bands, which pull its lower mark down to −8.2 eV, so that isn't given as a value.", "Within 1.5 eV of the Fermi level the density of states, per eV and atom and averaged over about 0.1 eV, is highest (0.74) at +1.20 eV. Within 1.5 eV of the Fermi level it is lowest (0.18) at −0.35 eV."]}, "run_times": {"this_property": ["Our DFT code, r²SCAN+rVV10 single point with density of states (16 atoms, 10×10×10 k-mesh, 18×18×18 k-mesh for the density of states): 16 min on 16 vCPUs (Intel Xeon)."]}}